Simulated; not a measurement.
{"formula": "LiSr2TcN4", "space_group": "P2_1/m", "property": "band gap", "method": {"name": "HSE06, without phonons or spin–orbit coupling, but for the values that name the coupling", "program": "dft", "known_error": "In our tests on 150 semiconductors to which it gave 1 to 4 eV, HSE06 missed the measured gap by 0.3 eV on average, and was up to about 1 eV too narrow in ionic ones."}, "notes": ["Coordinates of k are in the reciprocal axes of the conventional cell."], "structure": {"cell": {"a": 6.14, "b": 5.811, "c": 6.879, "beta": 106.35}, "sites": [["Li", "2e", 0.193, 0.25, 0.3102], ["Sr", "2e", 0.721, 0.25, 0.4327], ["Sr", "2e", 0.76, 0.25, 0.9433], ["Tc", "2e", 0.2157, 0.25, 0.7977], ["N", "2e", 0.3791, 0.25, 0.0605], ["N", "2e", 0.3989, 0.25, 0.6288], ["N", "4f", 0.0293, 0.0055, 0.7477]], "relaxed_in": "r²SCAN", "starting_structure": "a guess, made by putting other elements into another crystal's structure, and relaxing or resizing it with learned potentials"}, "values": {"band_gap_eV": 2.33, "gap_type": "direct", "valence_top_at": "Γ", "conduction_bottom_at": "Γ", "least_direct_gap_eV": 2.33, "band_gap_with_spin_orbit_eV": 2.33}, "ground_state": {"method": "r²SCAN", "program": "dft", "energy_above_hull_meV_per_atom": 0, "band_gap_eV": 1.7, "magnetic_order": "none"}, "notes_on_the_results": {"notes": ["The valence bands are as high at a point near k = (0.51, 0, −0.26), to within 0.01 eV.", "Spin–orbit coupling doesn't change the gap in r²SCAN on this structure, and so is taken not to change HSE06's."]}, "run_times": {"this_property": ["HSE06 single point with band energies (16 atoms, 40 k-points, bands at 5 k-points): 11 s on 16 vCPUs (AMD EPYC).", "r²SCAN+SOC single point with band energies (16 atoms, 40 k-points, with a search for the band edges over many further k-points): 11 s on 16 vCPUs (AMD EPYC).", "Together these used 5.9 vCPU-minutes.", "Of these, the runs added for a study of the band edges with spin–orbit coupling (methods run: r²SCAN+SOC) used 2.9 vCPU-minutes.", "A calculation may also rest on runs that weren't added for it."]}}